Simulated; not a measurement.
{"series": "Pairs of As on a site of N with a defect on a site of N in wurtzite GaN, at the charge +1", "what_changes": "the partner", "about": "These values are gathered from the members' own records, and the series may have further members that aren't given here. A pair of members is compared in the methods that have both. The methods disagree on it if two put it in opposite orders, each by more than any stated margin, and it's otherwise too close to tell if one is within that margin. Signs are counted likewise. A percentage is null where the mean size is within the margin. Agreement between methods doesn't show that they're right.", "quantities": [{"quantity": "the relaxation volume with the Fermi level tied to the conduction band's edge, in Å³", "methods_and_checks": ["Plane-wave PAW DFT, from supercells' stresses, with each method on its own lattice. Against measurements, and as a share of their mean size, HSE06 missed the volumes of 12 dopants in Si, Ge, GaAs and diamond by 20% on average, the pressure shifts of 16 levels in Si, Ge, GaAs and InP by 19%, and the traceless dipoles of 6 defects in Si and diamond by 26%, with every clear sign right. Most of those levels' shifts are largely the band's own. No other host was checked, and so no oxide or nitride."], "members": [{"member": "As on a site of N", "HSE06": 39.5, "DD-r²SCAN": 38.9, "r²SCAN": 39.4}, {"member": "P on a site of N", "HSE06": 36.8, "DD-r²SCAN": 36.3, "r²SCAN": 36.6}, {"member": "a vacancy of N", "HSE06": 22.4, "DD-r²SCAN": 21.9, "r²SCAN": 22.0}], "agreement": {"margin": 0.7, "all methods": {"on_each_member's_sign": {"agree": 3, "disagree": 0}, "on_each_pair's_order": {"agree": 3, "disagree": 0}}, "DD-r²SCAN against HSE06": {"on_each_member's_sign": {"agree": 3, "disagree": 0}, "on_each_pair's_order": {"agree": 3, "disagree": 0}, "mean_difference": -0.533, "mean_absolute_difference_as_percent_of_the_mean_size": 1.6, "mean_absolute_difference_in_changes_between_members_as_percent_of_their_mean_size": 0.6}, "r²SCAN against HSE06": {"on_each_member's_sign": {"agree": 3, "disagree": 0}, "on_each_pair's_order": {"agree": 3, "disagree": 0}, "mean_difference": -0.233, "mean_absolute_difference_as_percent_of_the_mean_size": 0.7, "mean_absolute_difference_in_changes_between_members_as_percent_of_their_mean_size": 1.8}}}]}